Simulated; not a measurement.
{"subject": "Diffusion of Mg along the coincidence interface of Cu(111) with Ru(0001)", "series": ["Solutes and the host's own atoms diffusing along the coincidence interface of Cu(111) with Ru(0001), in which the moving element changes", "Diffusion of Mg along interfaces of Cu (fcc), in which the liner or cap changes"], "method": "Plane-wave PAW r²SCAN, at a cutoff of 450 eV, with no spin–orbit coupling, zero-point energy, tunnelling or entropy. The periodic cell has 417 sites and one defect, 15.8 Å from its images. Its size is fixed, as are the atoms at its second interface, 14.7 Å away through the Cu and 8.7 Å on the other side. The perfect crystal's cell has 108 sites, and meshes that are about as dense. A learned potential proposed the defect's forms and the hops between them, some of several atoms at once, from 4.5 Å into the Cu, where heights are negative, to 1.0 Å beyond the interface. The guest wasn't tried on the sites of the Ru or inside that, where it may lie lower. An optimiser of ours then relaxed on r²SCAN's forces the forms that might be lowest, and the forms and saddles of the lowest routes, aiming at 0.03 eV/Å, on 2 k-points and with a Gaussian smearing of 0.25 eV. Those runs had no spin. It passed by those of the host's hops that the potential, corrected by the case's DFT results, put about 0.3 eV or more under their route's top. Hops in which atoms pass from site to site in a ring round the cell were left out. Each relaxed hop was traced from end to end, in steps that move no atom by more than about 1 Å, so a short one may have no points but its ends and its top. No frequencies were calculated. Each energy is a single point on 12 k-points, with a search for lower electronic states, extrapolated from a smearing of 0.15 eV. There the program solves a few k-points and interpolates to the rest, and the search's trials take a coarser mesh. The other methods are such single points on r²SCAN's deciding structures, on 12 k-points, scaled to their own volume of Cu: PBEsol (360 eV, lengths × 0.9964) and RPBE (360 eV, lengths × 1.0269). Lengths, charges and moments are r²SCAN's. A route is a chain of hops that carries Mg on without end, at least partly along the named direction, and its migration barrier is its highest point over that defect's lowest form. A guest and its vacancy or extra atom travel together, within about half the cell's width, so routes on which they part are left out. Each activation energy counts from the lowest state in its own cell, so where the interface binds the mover it can have a higher one than the crystal and still carry more. An activation energy adds the cost of forming that defect from the lowest state of Mg in the same cell, with the host's atoms taken from or given to the perfect crystal.", "known_errors": "In random cases without a gap, a second search, twice as hard and on another potential, changed the easiest direction's value by 0.03 eV on average (2% of the mean value), and by over 0.1 eV in 4 of 32, and the other direction's by 0.02 eV on average (1% of the mean value), and by over 0.1 eV in 3 of 32. In tests, mostly of metals' grain boundaries, a new search in a cell of about twice the area changed the easiest direction's value by 0.15 eV on average (8% of the mean value), and by over 0.1 eV in 7 of 12, and the other direction's by 0.13 eV on average (6% of the mean value), and by over 0.1 eV in 3 of 11. One ordered boundary or interface at 0 K isn't a real one, which is more disordered and has many routes.", "lab_check": "This sort missed its lab check, of activation energies along wires' interfaces. Differences between liners or caps were off by 0.39 eV, or 128% of their measured size. Real liners and caps are often amorphous, and ours are crystals.", "clean_interface": {"method": "r²SCAN", "surface_cells_of_wire_and_partner": [13, 12], "angle_between_their_shortest_lattice_vectors_deg": 16.1, "wire_strain_percent": 0, "partner_principal_strains_percent": [-2.7, -2.7], "wire_thickness_A": 14.7, "partner_thickness_A": 8.7, "wire_atoms_in_a_full_layer": 13, "wire_atoms_added_at_the_interface": 0, "wires_outer_layers": [{"atoms": 13, "spacing_from_the_partners_first_layer_A": 2.29}], "pairs_across_the_interface": {"Cu-Ru": {"shortest_A": 2.47, "within_3.34_A": {"pairs_per_nm2": 58.4, "mean_A": 2.85}}}, "work_of_separation_J_m2": 3.27, "work_of_parting_one_layer_within_the_wire_J_m2": 3.22, "found_by": "learned potentials' searches over translations and the number of the wire's atoms, with the lowest forms relaxed in r²SCAN. The orientation and termination were chosen, and the interface was kept sharp."}, "doubts": ["This cell has three times the area of our usual one for this interface, in which a defect can join its own image, so other movers' values in that one aren't strictly comparable."], "in_the_perfect_crystal": [{"defect": "Mg on a site", "searched": {"PET-MAD": {"starts": 5, "forms": 1}, "r²SCAN": {"forms": 1}}, "forms": [{"form": "A", "Mg": {"neighbours_A": {"Cu": [2.58, 2.58, 2.58, 2.58, 2.58, 2.58, 2.58, 2.58, 2.58, 2.58, 2.58, 2.58]}, "next_atom_beyond_those_A": 3.57, "Voronoi_volume_A3": 12.2, "from_the_nearest_Cu_site_A": 0.0, "Bader_charge_e": 1.59}, "over_the_lowest_form_eV": {"r²SCAN": 0.0}}], "lowest_form_over_the_lowest_state_of_Mg_here_eV": {"r²SCAN": 0.0, "PBEsol": 0.0, "RPBE": 0.0}}, {"defect": "Mg in place of Cu, with one Cu vacancy", "searched": {"PET-MAD": {"starts": 20, "forms": 6, "paths": 9}, "r²SCAN": {"forms": 2, "paths": 2, "further_tops_looked_at": 1}}, "forms": [{"form": "A", "Mg": {"neighbours_A": {"Cu": [2.53, 2.53, 2.53, 2.53, 2.57, 2.57, 2.66, 2.66, 2.66, 2.66, 2.74]}, "next_atom_beyond_those_A": 3.36, "Voronoi_volume_A3": 13.7, "from_the_nearest_Cu_site_A": 0.22, "Bader_charge_e": 1.58}, "emptiest_Cu_site_before_it_was_emptied": {"neighbours_A": {"Cu": [2.53, 2.53, 2.53, 2.53, 2.53, 2.53, 2.53, 2.53, 2.53, 2.53, 2.53, 2.53]}, "next_atom_beyond_those_A": 3.58, "Voronoi_volume_A3": 11.4}, "nearest_atom_to_that_site_now_A": 2.31, "Mg_to_that_A": 2.31, "over_the_lowest_form_eV": {"r²SCAN": 0.0}}, {"form": "B", "Mg": {"neighbours_A": {"Cu": [2.57, 2.58, 2.58, 2.58, 2.58, 2.58, 2.58, 2.59, 2.59, 2.59, 2.59, 2.59]}, "next_atom_beyond_those_A": 3.55, "Voronoi_volume_A3": 12.2, "from_the_nearest_Cu_site_A": 0.02, "Bader_charge_e": 1.59}, "emptiest_Cu_site_before_it_was_emptied": {"neighbours_A": {"Cu": [2.53, 2.53, 2.53, 2.53, 2.53, 2.53, 2.53, 2.53, 2.53, 2.53, 2.53, 2.53]}, "next_atom_beyond_those_A": 3.58, "Voronoi_volume_A3": 11.4}, "nearest_atom_to_that_site_now_A": 2.46, "Mg_to_that_A": 4.36, "over_the_lowest_form_eV": {"r²SCAN": 0.14}}], "lowest_form_over_the_lowest_state_of_Mg_here_eV": {"r²SCAN": 1.02, "PBEsol": 1.09, "RPBE": 0.89}, "main_hops": [{"hop": 1, "between_forms": ["A", "A"], "atoms_that_move_A": [["Mg", 2.08]], "Mg_at_the_top": {"neighbours_A": {"Cu": [2.42, 2.42, 2.42, 2.42, 2.77, 2.77, 2.77, 2.77]}, "next_atom_beyond_those_A": 3.29, "Voronoi_volume_A3": 15.1, "Bader_charge_e": 1.58}, "top_over_its_two_ends_eV": {"r²SCAN": [0.35, 0.35]}, "top_over_the_lowest_form_eV": {"r²SCAN": 0.35}}, {"hop": 2, "between_forms": ["A", "B"], "atoms_that_move_A": [["Cu", 2.44]], "Cu_at_the_top": {"neighbours_A": {"Cu": [2.33, 2.34, 2.34, 2.34]}, "next_atom_beyond_those_A": 2.7, "Voronoi_volume_A3": 14.4, "Bader_charge_e": 0.04}, "top_over_its_two_ends_eV": {"r²SCAN": [0.77, 0.63]}, "top_over_the_lowest_form_eV": {"r²SCAN": 0.77}}], "lowest_route_in_any_direction": {"hops_in_a_repeat": 7, "repeat_A": 2.53, "highest_hop": 2, "migration_barrier_eV": {"r²SCAN": 0.77, "PBEsol": 0.79, "RPBE": 0.66}}}, {"defect": "Mg as an interstitial, or on a site beside an interstitial Cu atom", "not_calculated": "The learned potential put this defect's forms, and any routes that it found, over 1 eV above another's."}], "at_the_interface": [{"defect": "Mg on a site", "searched": {"PET-MAD": {"starts": 26, "forms": 10}, "r²SCAN": {"forms": 5}}, "forms": [{"form": "A", "Mg": {"height_A": -1.11, "neighbours_A": {"Cu": [2.49, 2.59, 2.59, 2.59, 2.62, 2.63, 2.64, 2.64, 2.66], "Ru": [2.61, 2.8, 2.88]}, "next_atom_beyond_those_A": 3.49, "Voronoi_volume_A3": 13.0, "from_the_nearest_Cu_site_A": 0.02, "Bader_charge_e": 1.59}, "over_the_lowest_form_eV": {"r²SCAN": 0.0}}, {"form": "B", "Mg": {"height_A": -1.18, "neighbours_A": {"Ru": [2.51], "Cu": [2.52, 2.52, 2.56, 2.6, 2.6, 2.62, 2.64, 2.66, 2.68]}, "next_atom_beyond_those_A": 3.07, "Voronoi_volume_A3": 13.2, "from_the_nearest_Cu_site_A": 0.09, "Bader_charge_e": 1.58}, "over_the_lowest_form_eV": {"r²SCAN": 0.03}}], "lowest_form_over_the_lowest_state_of_Mg_here_eV": {"r²SCAN": 0.0, "PBEsol": 0.0, "RPBE": 0.0}}, {"defect": "Mg in place of Cu, with one Cu vacancy", "searched": {"PET-MAD": {"starts": 280, "forms": 241, "paths": 263}, "r²SCAN": {"forms": 22, "paths": 14, "further_tops_looked_at": 3}}, "forms": [{"form": "A", "Mg": {"height_A": -1.14, "neighbours_A": {"Ru": [2.53, 2.89, 3.1], "Cu": [2.54, 2.54, 2.54, 2.58, 2.58, 2.74, 2.81, 2.83]}, "next_atom_beyond_those_A": 3.23, "Voronoi_volume_A3": 14.8, "from_the_nearest_Cu_site_A": 0.48, "Bader_charge_e": 1.58}, "emptiest_Cu_site_before_it_was_emptied": {"height_A": -1.24, "neighbours_A": {"Cu": [2.44, 2.46, 2.49, 2.51, 2.51, 2.51, 2.53, 2.59, 2.6], "Ru": [2.47]}, "next_atom_beyond_those_A": 3.17, "Voronoi_volume_A3": 12.2}, "nearest_atom_to_that_site_now_A": 1.98, "Mg_to_that_A": 1.98, "over_the_lowest_form_eV": {"r²SCAN": 0.0}}, {"form": "B", "Mg": {"height_A": -1.12, "neighbours_A": {"Cu": [2.53, 2.55, 2.56, 2.56, 2.62, 2.67, 2.75, 2.82], "Ru": [2.57, 2.77, 3.07]}, "next_atom_beyond_those_A": 3.32, "Voronoi_volume_A3": 14.6, "from_the_nearest_Cu_site_A": 0.28, "Bader_charge_e": 1.58}, "emptiest_Cu_site_before_it_was_emptied": {"height_A": -1.24, "neighbours_A": {"Cu": [2.44, 2.46, 2.49, 2.51, 2.51, 2.51, 2.53, 2.59, 2.6], "Ru": [2.47]}, "next_atom_beyond_those_A": 3.17, "Voronoi_volume_A3": 12.2}, "nearest_atom_to_that_site_now_A": 2.23, "Mg_to_that_A": 2.23, "over_the_lowest_form_eV": {"r²SCAN": 0.0}}, {"form": "C", "Mg": {"height_A": -1.18, "neighbours_A": {"Cu": [2.49, 2.52, 2.59, 2.61, 2.64, 2.64, 2.79, 2.8], "Ru": [2.5, 3.03]}, "next_atom_beyond_those_A": 3.29, "Voronoi_volume_A3": 14.8, "from_the_nearest_Cu_site_A": 0.4, "Bader_charge_e": 1.58}, "emptiest_Cu_site_before_it_was_emptied": {"height_A": -1.24, "neighbours_A": {"Cu": [2.44, 2.46, 2.49, 2.51, 2.51, 2.51, 2.53, 2.59, 2.6], "Ru": [2.47]}, "next_atom_beyond_those_A": 3.17, "Voronoi_volume_A3": 12.2}, "nearest_atom_to_that_site_now_A": 2.16, "Mg_to_that_A": 2.16, "over_the_lowest_form_eV": {"r²SCAN": 0.03}}, {"form": "D", "Mg": {"height_A": -1.16, "neighbours_A": {"Cu": [2.5, 2.5, 2.54, 2.61, 2.64, 2.66, 2.77, 2.84], "Ru": [2.55, 2.88, 3.0]}, "next_atom_beyond_those_A": 3.37, "Voronoi_volume_A3": 14.5, "from_the_nearest_Cu_site_A": 0.09, "Bader_charge_e": 1.58}, "emptiest_Cu_site_before_it_was_emptied": {"height_A": -1.24, "neighbours_A": {"Cu": [2.44, 2.46, 2.49, 2.51, 2.51, 2.51, 2.53, 2.59, 2.6], "Ru": [2.47]}, "next_atom_beyond_those_A": 3.17, "Voronoi_volume_A3": 12.2}, "nearest_atom_to_that_site_now_A": 2.17, "Mg_to_that_A": 2.52, "over_the_lowest_form_eV": {"r²SCAN": 0.11}}, {"form": "E", "Mg": {"height_A": -1.13, "neighbours_A": {"Cu": [2.48, 2.51, 2.58, 2.63, 2.69, 2.84, 2.9, 2.96, 3.13], "Ru": [2.64, 2.73, 2.93]}, "next_atom_beyond_those_A": 3.52, "Voronoi_volume_A3": 15.3, "from_the_nearest_Cu_site_A": 0.32, "Bader_charge_e": 1.58}, "emptiest_Cu_site_before_it_was_emptied": {"height_A": -1.12, "neighbours_A": {"Cu": [2.41, 2.44, 2.5, 2.53, 2.55, 2.57, 2.59, 2.6, 2.63], "Ru": [2.56, 2.68]}, "next_atom_beyond_those_A": 3.18, "Voronoi_volume_A3": 12.2}, "nearest_atom_to_that_site_now_A": 2.12, "Mg_to_that_A": 2.12, "over_the_lowest_form_eV": {"r²SCAN": 0.26}}, {"form": "F", "Mg": {"height_A": -1.12, "neighbours_A": {"Cu": [2.45, 2.53, 2.56, 2.57, 2.57, 2.66, 2.67, 2.78], "Ru": [2.61, 2.7, 3.06]}, "next_atom_beyond_those_A": 3.32, "Voronoi_volume_A3": 14.0, "from_the_nearest_Cu_site_A": 0.11, "Bader_charge_e": 1.58}, "emptiest_Cu_site_before_it_was_emptied": {"height_A": -1.15, "neighbours_A": {"Cu": [2.44, 2.46, 2.47, 2.48, 2.52, 2.6, 2.6, 2.61, 2.63], "Ru": [2.51, 2.84, 3.04]}, "next_atom_beyond_those_A": 3.45, "Voronoi_volume_A3": 12.2}, "nearest_atom_to_that_site_now_A": 2.27, "Mg_to_that_A": 2.53, "over_the_lowest_form_eV": {"r²SCAN": 0.38}}, {"form": "G", "Mg": {"height_A": -1.13, "neighbours_A": {"Cu": [2.47, 2.53, 2.57, 2.58, 2.59, 2.62, 2.65, 2.8], "Ru": [2.54, 2.84]}, "next_atom_beyond_those_A": 3.21, "Voronoi_volume_A3": 14.2, "from_the_nearest_Cu_site_A": 0.25, "Bader_charge_e": 1.58}, "emptiest_Cu_site_before_it_was_emptied": {"height_A": -1.12, "neighbours_A": {"Cu": [2.41, 2.44, 2.5, 2.53, 2.55, 2.57, 2.59, 2.6, 2.63], "Ru": [2.56, 2.68]}, "next_atom_beyond_those_A": 3.18, "Voronoi_volume_A3": 12.2}, "nearest_atom_to_that_site_now_A": 2.3, "Mg_to_that_A": 2.39, "over_the_lowest_form_eV": {"r²SCAN": 0.47}}], "lowest_form_over_the_lowest_state_of_Mg_here_eV": {"r²SCAN": 0.66, "PBEsol": 0.74, "RPBE": 0.65}, "main_hops": [{"hop": 1, "between_forms": ["F", "G"], "atoms_that_move_A": [["Mg", 2.29]], "Mg_at_the_top": {"height_A": -1.14, "neighbours_A": {"Cu": [2.39, 2.4, 2.42, 2.78, 2.87, 2.91], "Ru": [2.59, 2.74]}, "next_atom_beyond_those_A": 3.1, "Voronoi_volume_A3": 15.4, "Bader_charge_e": 1.58}, "top_over_its_two_ends_eV": {"r²SCAN": [0.31, 0.22]}, "top_over_the_lowest_form_eV": {"r²SCAN": 0.7}}, {"hop": 2, "between_forms": ["one that isn't listed", "one that isn't listed"], "atoms_that_move_A": [["Cu", 2.68]], "Cu_at_the_top": {"height_A": -1.14, "neighbours_A": {"Cu": [2.31, 2.37, 2.39, 2.58, 2.82, 2.85], "Ru": [2.47, 2.9]}, "next_atom_beyond_those_A": 2.99, "Voronoi_volume_A3": 14.5, "Bader_charge_e": 0.07}, "top_over_the_lowest_form_eV": {"r²SCAN": 0.8}}, {"hop": 3, "between_forms": ["one that isn't listed", "G"], "atoms_that_move_A": [["Cu", 2.07]], "Cu_at_the_top": {"height_A": -1.08, "neighbours_A": {"Cu": [2.34, 2.4, 2.41], "Ru": [2.48]}, "next_atom_beyond_those_A": 2.73, "Voronoi_volume_A3": 15.0, "Bader_charge_e": 0.05}, "top_over_the_lowest_form_eV": {"r²SCAN": 0.8}}, {"hop": 4, "between_forms": ["one that isn't listed", "one that isn't listed"], "atoms_that_move_A": [["Cu", 2.0]], "Cu_at_the_top": {"height_A": -1.06, "neighbours_A": {"Cu": [2.36, 2.39, 2.47, 2.68, 2.76], "Ru": [2.56, 2.61]}, "next_atom_beyond_those_A": 3.01, "Voronoi_volume_A3": 15.2, "Bader_charge_e": 0.06}, "top_over_the_lowest_form_eV": {"r²SCAN": 0.81}}, {"hop": 5, "between_forms": ["E", "D"], "atoms_that_move_A": [["Cu", 3.0]], "Cu_at_the_top": {"height_A": -1.14, "neighbours_A": {"Cu": [2.27, 2.44, 2.55, 2.71, 2.93], "Mg": [2.48], "Ru": [2.5, 2.8]}, "next_atom_beyond_those_A": 3.0, "Voronoi_volume_A3": 14.8, "Bader_charge_e": -0.11}, "top_over_its_two_ends_eV": {"r²SCAN": [0.55, 0.71]}, "top_over_the_lowest_form_eV": {"r²SCAN": 0.81}}], "lowest_route_along_[-101]": {"hops_in_a_repeat": 32, "repeat_A": {"[-101]": 2.53, "[1-21]": 8.76}, "highest_hop": 5, "migration_barrier_eV": {"r²SCAN": 0.81, "PBEsol": 0.84, "RPBE": 0.69}}, "lowest_route_along_[1-21]": {"hops_in_a_repeat": 32, "repeat_A": {"[-101]": 2.53, "[1-21]": 8.76}, "highest_hop": 5, "migration_barrier_eV": {"r²SCAN": 0.81, "PBEsol": 0.84, "RPBE": 0.69}}}, {"defect": "Mg as an interstitial, or on a site beside an interstitial Cu atom", "not_calculated": "The learned potential put this defect's forms, and any routes that it found, over 1 eV above another's."}], "result": {"in the perfect crystal": {"carried_in_r²SCAN_by": "Mg in place of Cu, with one Cu vacancy", "activation_energy_eV": {"r²SCAN": 1.79, "PBEsol": 1.88, "RPBE": 1.54}}, "along [-101]": {"carried_in_r²SCAN_by": "Mg in place of Cu, with one Cu vacancy", "activation_energy_eV": {"r²SCAN": 1.47, "PBEsol": 1.57, "RPBE": 1.35}}, "along [1-21]": {"carried_in_r²SCAN_by": "Mg in place of Cu, with one Cu vacancy", "activation_energy_eV": {"r²SCAN": 1.47, "PBEsol": 1.57, "RPBE": 1.35}}, "segregation_energy_eV_negative_if_bound": {"r²SCAN": -0.22, "PBEsol": -0.19, "RPBE": -0.24}, "easiest_top_over_the_lowest_state_in_the_perfect_crystal_eV": {"r²SCAN": 1.25, "PBEsol": 1.38, "RPBE": 1.11}, "easiest_direction_less_the_perfect_crystal_eV": {"r²SCAN": -0.31, "PBEsol": -0.3, "RPBE": -0.2}, "agreement": "The methods agree on the sign. In r²SCAN, PBEsol and RPBE the activation energy is lower along the interface. They span 0.11 eV, or 35% of the largest.", "with_the_segregation_energy_counted": {"about": "That difference plus the segregation energy is the change in the activation energy of the flux of Mg, while it's dilute and in equilibrium with the perfect crystal. A strongly bound one soon fills its sites, and then gains less.", "easiest_direction_less_the_perfect_crystal_eV": {"r²SCAN": -0.54, "PBEsol": -0.5, "RPBE": -0.43}, "agreement": "The methods agree on the sign. In r²SCAN, PBEsol and RPBE that flux has a lower activation energy along the interface. They span 0.11 eV, or 20% of the largest."}, "log10_rates": {"about": "The common logarithm of (kT/h) exp(−E/kT), per second, with that activation energy as E. The prefactor is assumed, and entropies and correlation are left out, so it may be off by a few powers of ten.", "at_100_C": {"easiest direction": {"r²SCAN": -7.0, "PBEsol": -8.3, "RPBE": -5.3, "spread": 3.0}, "perfect crystal": {"r²SCAN": -11.3, "PBEsol": -12.5, "RPBE": -7.9, "spread": 4.6}}, "at_400_C": {"easiest direction": {"r²SCAN": 2.1, "PBEsol": 1.4, "RPBE": 3.0, "spread": 1.6}, "perfect crystal": {"r²SCAN": -0.3, "PBEsol": -0.9, "RPBE": 1.6, "spread": 2.5}}}}, "structures": {"of": "Mg in place of Cu, with one Cu vacancy, at the interface, relaxed in r²SCAN", "cell_A": [[-3.7923, 15.3264, 0.0], [-11.3769, -10.9474, 0.0], [0.0, 0.0, 23.3596]], "interface_at_z_A": 11.68, "symbols": "Ru Ru Ru Ru Ru Ru Ru Ru Ru Ru Ru Ru Ru Ru Ru Ru Ru Ru Ru Ru Ru Ru Ru Ru Ru Ru Ru Ru Ru Ru Ru Ru Ru Ru Ru Ru Cu Cu Cu Cu Cu Cu Cu Cu Cu Cu Cu Cu Cu Cu Cu Cu Cu Cu Cu Cu Cu Cu Cu Cu Cu Cu Cu Cu Cu Cu Cu Cu Cu Cu Cu Cu Cu Cu Cu Ru Ru Ru Ru Ru Ru Ru Ru Ru Ru Ru Ru Ru Ru Ru Ru Ru Ru Ru Ru Ru Ru Ru Ru Ru Ru Ru Ru Ru Ru Ru Ru Ru Ru Ru Ru Ru Ru Ru Ru Ru Ru Ru Ru Ru Ru Ru Ru Ru Ru Ru Ru Ru Ru Ru Ru Ru Ru Ru Ru Ru Ru Ru Ru Ru Ru Ru Ru Ru Ru Ru Ru Ru Ru Ru Ru Ru Ru Ru Ru Ru Ru Ru Ru Ru Ru Ru Ru Ru Ru Ru Ru Ru Ru Ru Ru Ru Ru Ru Ru Ru Ru Ru Ru Ru Ru Ru Ru Cu Cu Cu Cu Cu Cu Cu Cu Cu Cu Cu Cu Cu Cu Cu Cu Cu Cu Cu Cu Cu Cu Cu Cu Cu Cu Cu Cu Cu Cu Cu Cu Cu Cu Cu Cu Cu Cu Cu Cu Cu Cu Cu Cu Cu Cu Cu Cu Cu Cu Cu Cu Cu Cu Cu Cu Cu Cu Cu Cu Cu Cu Cu Cu Cu Cu Cu Cu Cu Cu Cu Cu Cu Cu Cu Cu Cu Cu Cu Cu Cu Cu Cu Cu Cu Cu Cu Cu Cu Cu Cu Cu Cu Cu Cu Cu Cu Cu Cu Cu Cu Cu Cu Cu Cu Cu Cu Cu Cu Cu Cu Cu Cu Cu Cu Cu Cu Cu Cu Cu Cu Cu Cu Cu Cu Cu Cu Cu Cu Cu Cu Cu Cu Cu Cu Cu Cu Cu Cu Cu Cu Cu Cu Cu Cu Cu Cu Cu Cu Cu Cu Cu Cu Cu Cu Cu Cu Cu Cu Cu Cu Cu Cu Cu Cu Cu Cu Cu Cu Cu Cu Cu Cu Cu Cu Cu Cu Cu Cu Cu Cu Cu Cu Cu Cu Cu Cu Cu Cu Cu Cu Cu Cu Cu Cu Cu Cu Cu Cu Cu Cu Cu Cu Cu Cu Cu Cu Cu Cu Cu Cu Cu Cu Cu Cu Cu Cu Cu Cu Cu Cu Cu Cu Cu Cu Cu Cu Cu Cu Cu Cu Cu Mg", "lowest_form_A": [[-15.15, 4.38, 19.22], [-3.14, 3.22, 19.2], [-2.56, 0.69, 19.21], [-8.22, 4.76, 19.21], [-5.67, 4.04, 19.2], [-5.11, 1.44, 19.2], [-10.78, 5.44, 19.21], [-7.6, 2.21, 19.21], [-6.98, -0.37, 19.22], [-12.61, 3.62, 19.21], [-10.09, 2.89, 19.21], [-9.49, 0.32, 19.22], [-6.3, 6.56, 19.22], [5.71, 5.42, 19.2], [6.29, 2.88, 19.21], [0.62, 6.95, 19.21], [3.18, 6.23, 19.2], [3.74, 3.63, 19.2], [-1.93, 7.63, 19.21], [1.25, 4.4, 19.21], [1.86, 1.82, 19.22], [-3.76, 5.81, 19.21], [-1.25, 5.08, 19.21], [-0.64, 2.51, 19.22], [-12.62, 13.13, 19.22], [-0.62, 11.98, 19.2], [-0.04, 9.44, 19.21], [-5.7, 13.52, 19.21], [-3.14, 12.8, 19.2], [-2.58, 10.2, 19.2], [-8.25, 14.2, 19.21], [-5.07, 10.97, 19.21], [-4.46, 8.39, 19.22], [-10.09, 12.38, 19.21], [-7.57, 11.64, 19.21], [-6.96, 9.08, 19.22], [-2.05, 1.56, 21.5], [-12.31, 1.55, 21.6], [-13.63, 3.63, 21.5], [-8.44, -0.75, 21.44], [-9.72, 1.51, 21.48], [-11.02, 3.68, 21.46], [-5.84, -0.76, 21.48], [-7.1, 1.33, 21.5], [-8.45, 3.56, 21.46], [-3.31, -0.72, 21.46], [-4.51, 1.46, 21.6], [-5.96, 3.51, 21.6], [-7.22, 5.77, 21.48], [6.8, 3.75, 21.5], [-3.46, 3.74, 21.6], [-4.78, 5.82, 21.5], [0.41, 1.44, 21.44], [-0.87, 3.7, 21.48], [-2.17, 5.87, 21.46], [3.01, 1.43, 21.48], [1.75, 3.52, 21.5], [0.4, 5.75, 21.46], [5.54, 1.46, 21.46], [4.34, 3.64, 21.6], [2.89, 5.7, 21.6], [1.63, 7.96, 21.48], [0.48, 10.32, 21.5], [-9.78, 10.31, 21.6], [-11.1, 12.38, 21.5], [-5.91, 8.01, 21.44], [-7.19, 10.26, 21.48], [-8.49, 12.44, 21.46], [-3.31, 8.0, 21.48], [-4.57, 10.09, 21.5], [-5.92, 12.32, 21.46], [-0.78, 8.03, 21.46], [-1.98, 10.21, 21.6], [-3.43, 12.26, 21.6], [-4.69, 14.53, 21.48], [-1.04, 1.06, 12.82], [-4.23, 4.37, 12.83], [-3.57, 1.82, 12.83], [-9.24, 5.84, 12.85], [-6.68, 5.06, 12.88], [-6.11, 2.51, 12.83], [-5.46, 0.0, 12.83], [-8.64, 3.27, 12.73], [-8.04, 0.71, 12.8], [-7.38, -1.81, 12.81], [-11.19, 4.06, 12.82], [-10.57, 1.47, 12.81], [-6.32, 6.56, 14.96], [-3.17, 3.26, 14.97], [-2.54, 0.72, 14.95], [-8.22, 4.72, 14.91], [-5.69, 3.99, 14.97], [-5.06, 1.45, 14.96], [-10.75, 5.47, 14.93], [-7.6, 2.18, 14.91], [-6.96, -0.37, 14.94], [-12.65, 3.63, 14.94], [-10.11, 2.91, 14.88], [-9.49, 0.36, 14.93], [-1.06, 1.07, 17.1], [-4.21, 4.36, 17.12], [-3.59, 1.8, 17.12], [-9.28, 5.81, 17.08], [-6.75, 5.1, 17.1], [-6.13, 2.54, 17.11], [-5.49, -0.02, 17.1], [-8.65, 3.27, 17.07], [-8.02, 0.72, 17.09], [-13.69, 4.73, 17.1], [-11.16, 4.0, 17.07], [-10.54, 1.45, 17.09], [7.81, 3.26, 12.82], [4.61, 6.57, 12.83], [5.28, 4.01, 12.83], [-0.37, 8.02, 12.83], [2.12, 7.25, 12.83], [2.73, 4.7, 12.83], [3.39, 2.2, 12.82], [0.19, 5.42, 12.84], [0.81, 2.88, 12.81], [1.47, 0.37, 12.82], [-2.34, 6.23, 12.84], [-1.72, 3.64, 12.83], [2.53, 8.74, 14.94], [5.68, 5.46, 14.96], [6.32, 2.91, 14.96], [0.63, 6.91, 14.92], [3.16, 6.18, 14.96], [3.79, 3.64, 14.96], [-1.9, 7.66, 14.92], [1.26, 4.36, 14.94], [1.89, 1.81, 14.94], [-3.8, 5.82, 14.94], [-1.28, 5.09, 14.92], [-0.64, 2.54, 14.94], [7.79, 3.27, 17.1], [4.64, 6.56, 17.11], [5.26, 3.99, 17.12], [-0.43, 8.01, 17.08], [2.1, 7.29, 17.1], [2.73, 4.74, 17.12], [3.36, 2.17, 17.1], [0.2, 5.46, 17.08], [0.83, 2.91, 17.1], [-4.84, 6.92, 17.1], [-2.31, 6.19, 17.08], [-1.69, 3.63, 17.1], [1.49, 9.83, 12.81], [-1.71, 13.13, 12.83], [-1.03, 10.58, 12.83], [-6.7, 14.59, 12.84], [-4.2, 13.82, 12.83], [-3.59, 11.26, 12.83], [-2.93, 8.76, 12.82], [-6.14, 12.0, 12.84], [-5.51, 9.45, 12.81], [-4.85, 6.94, 12.81], [-8.66, 12.8, 12.83], [-8.05, 10.22, 12.83], [-3.79, 15.3, 14.94], [-0.64, 12.03, 14.96], [-0.0, 9.48, 14.94], [-5.69, 13.48, 14.92], [-3.16, 12.75, 14.96], [-2.53, 10.21, 14.96], [-8.22, 14.23, 14.92], [-5.06, 10.93, 14.93], [-4.43, 8.38, 14.94], [-10.12, 12.39, 14.94], [-7.6, 11.66, 14.92], [-6.96, 9.11, 14.95], [1.47, 9.83, 17.1], [-1.68, 13.12, 17.11], [-1.06, 10.56, 17.11], [-6.75, 14.57, 17.08], [-4.22, 13.85, 17.1], [-3.59, 11.3, 17.11], [-2.96, 8.74, 17.1], [-6.12, 12.03, 17.08], [-5.49, 9.48, 17.1], [-11.17, 13.49, 17.1], [-8.64, 12.76, 17.08], [-8.01, 10.2, 17.1], [-0.84, 0.68, 0.18], [-10.98, 0.72, 0.23], [-12.25, 2.94, 0.24], [-7.17, -1.47, 0.18], [-8.46, 0.69, 0.18], [-9.73, 2.9, 0.2], [-10.95, 5.1, 0.2], [-5.89, 0.69, 0.22], [-7.21, 2.85, 0.23], [-8.43, 5.05, 0.19], [-3.33, 0.69, 0.24], [-4.65, 2.89, 0.28], [-5.92, 5.06, 0.22], [-14.76, 4.34, 2.27], [-9.72, -0.05, 2.27], [-10.98, 2.15, 2.29], [-12.23, 4.36, 2.28], [-7.19, -0.04, 2.26], [-8.47, 2.13, 2.27], [-9.71, 4.33, 2.27], [-4.64, -0.04, 2.28], [-5.93, 2.14, 2.3], [-7.18, 4.32, 2.28], [-2.11, -0.06, 2.27], [-3.38, 2.14, 2.3], [-4.65, 4.34, 2.3], [-10.98, 3.6, 4.35], [-5.93, -0.78, 4.34], [-7.2, 1.39, 4.34], [-8.46, 3.58, 4.33], [-3.39, -0.79, 4.33], [-4.66, 1.4, 4.35], [-5.92, 3.59, 4.34], [-7.18, 5.78, 4.33], [-2.13, 1.39, 4.34], [-12.25, 1.4, 4.36], [-13.5, 3.6, 4.35], [-8.46, -0.79, 4.34], [-9.72, 1.4, 4.35], [-9.72, 2.85, 6.42], [-10.98, 5.04, 6.41], [-5.94, 0.66, 6.4], [-7.2, 2.83, 6.38], [-8.46, 5.03, 6.38], [-3.41, 0.65, 6.4], [-4.67, 2.84, 6.41], [-5.91, 5.04, 6.39], [-0.86, 0.65, 6.42], [-10.99, 0.64, 6.41], [-12.24, 2.85, 6.42], [-7.19, -1.52, 6.42], [-8.47, 0.65, 6.42], [-8.44, 2.12, 8.49], [-9.68, 4.3, 8.48], [-4.71, -0.09, 8.45], [-5.93, 2.1, 8.48], [-7.16, 4.25, 8.38], [-2.16, -0.09, 8.45], [-3.43, 2.08, 8.48], [-4.66, 4.28, 8.49], [-14.76, 4.31, 8.51], [-9.73, -0.1, 8.5], [-10.96, 2.07, 8.46], [-12.22, 4.28, 8.5], [-7.21, -0.07, 8.51], [-12.19, 1.32, 10.58], [-9.57, 1.34, 10.53], [-13.51, 3.51, 10.57], [-5.98, -0.94, 10.55], [-10.86, 3.41, 10.48], [-3.53, -0.89, 10.45], [-7.14, 1.44, 10.56], [-4.72, 1.31, 10.58], [-2.22, 1.36, 10.56], [-5.87, 3.56, 10.56], [-8.45, -0.82, 10.6], [8.01, 2.87, 0.18], [-2.13, 2.91, 0.22], [-3.4, 5.13, 0.24], [1.68, 0.72, 0.18], [0.39, 2.88, 0.18], [-0.88, 5.09, 0.19], [-2.1, 7.29, 0.19], [2.96, 2.88, 0.22], [1.64, 5.04, 0.23], [0.42, 7.24, 0.19], [5.52, 2.88, 0.24], [4.2, 5.08, 0.28], [2.92, 7.25, 0.22], [-5.91, 6.53, 2.26], [-0.86, 2.13, 2.27], [-2.14, 4.34, 2.28], [-3.39, 6.55, 2.27], [1.66, 2.15, 2.27], [0.38, 4.33, 2.27], [-0.86, 6.53, 2.26], [4.2, 2.15, 2.28], [2.92, 4.33, 2.29], [1.66, 6.52, 2.28], [6.74, 2.13, 2.27], [5.46, 4.33, 2.3], [4.19, 6.53, 2.3], [-2.14, 5.79, 4.33], [2.92, 1.41, 4.35], [1.64, 3.59, 4.34], [0.39, 5.78, 4.32], [5.45, 1.4, 4.33], [4.18, 3.6, 4.34], [2.92, 5.79, 4.35], [1.67, 7.97, 4.34], [6.72, 3.58, 4.33], [-3.4, 3.59, 4.35], [-4.66, 5.79, 4.34], [0.4, 1.4, 4.34], [-0.88, 3.58, 4.33], [-0.88, 5.03, 6.37], [-2.16, 7.24, 6.38], [2.89, 2.87, 6.41], [1.64, 5.05, 6.39], [0.38, 7.23, 6.38], [5.42, 2.85, 6.38], [4.17, 5.05, 6.41], [2.93, 7.24, 6.41], [7.97, 2.84, 6.4], [-2.14, 2.83, 6.4], [-3.4, 5.04, 6.4], [1.67, 0.67, 6.43], [0.38, 2.84, 6.41], [0.38, 4.32, 8.44], [-0.91, 6.49, 8.4], [4.11, 2.13, 8.45], [2.89, 4.34, 8.48], [1.67, 6.53, 8.43], [6.64, 2.11, 8.42], [5.41, 4.29, 8.48], [4.2, 6.49, 8.49], [-5.96, 6.46, 8.49], [-0.89, 2.09, 8.49], [-2.14, 4.25, 8.44], [-3.43, 6.47, 8.46], [1.62, 2.13, 8.5], [1.56, 8.06, 10.53], [-3.34, 3.5, 10.58], [-0.76, 3.57, 10.52], [-4.69, 5.68, 10.57], [2.75, 1.29, 10.56], [-2.1, 5.63, 10.45], [5.11, 1.35, 10.5], [1.68, 3.65, 10.55], [4.08, 3.59, 10.58], [0.41, 5.88, 10.42], [6.6, 3.53, 10.56], [2.9, 5.86, 10.57], [0.34, 1.38, 10.6], [1.69, 9.44, 0.18], [-8.45, 9.48, 0.22], [-9.72, 11.7, 0.24], [-4.64, 7.29, 0.18], [-5.93, 9.45, 0.18], [-7.2, 11.65, 0.19], [-8.42, 13.85, 0.19], [-3.36, 9.45, 0.22], [-4.68, 11.61, 0.23], [-5.9, 13.81, 0.19], [-0.8, 9.45, 0.24], [-2.12, 11.65, 0.28], [-3.39, 13.82, 0.22], [-12.23, 13.1, 2.27], [-7.19, 8.7, 2.26], [-8.46, 10.91, 2.28], [-9.71, 13.12, 2.27], [-4.66, 8.72, 2.26], [-5.94, 10.89, 2.27], [-7.18, 13.09, 2.26], [-2.12, 8.72, 2.28], [-3.4, 10.9, 2.3], [-4.65, 13.08, 2.28], [0.42, 8.7, 2.27], [-0.86, 10.9, 2.3], [-2.12, 13.1, 2.3], [-8.46, 12.35, 4.33], [-3.41, 7.98, 4.34], [-4.68, 10.16, 4.34], [-5.93, 12.35, 4.32], [-0.87, 7.97, 4.33], [-2.14, 10.16, 4.35], [-3.4, 12.35, 4.35], [-4.65, 14.54, 4.34], [0.4, 10.15, 4.35], [-9.72, 10.16, 4.35], [-10.98, 12.36, 4.35], [-5.93, 7.97, 4.33], [-7.2, 10.15, 4.33], [-7.2, 11.59, 6.38], [-8.46, 13.8, 6.38], [-3.43, 9.43, 6.41], [-4.67, 11.62, 6.4], [-5.92, 13.8, 6.38], [-0.89, 9.41, 6.4], [-2.14, 11.61, 6.42], [-3.38, 13.81, 6.41], [1.65, 9.41, 6.42], [-8.47, 9.39, 6.4], [-9.72, 11.6, 6.4], [-4.68, 7.24, 6.41], [-5.95, 9.41, 6.41], [-5.93, 10.86, 8.44], [-7.2, 13.04, 8.39], [-2.21, 8.69, 8.45], [-3.42, 10.89, 8.48], [-4.64, 13.09, 8.43], [0.35, 8.68, 8.46], [-0.9, 10.85, 8.49], [-2.11, 13.06, 8.49], [-12.24, 13.06, 8.5], [-7.22, 8.63, 8.5], [-8.45, 10.81, 8.44], [-9.72, 13.04, 8.47], [-4.71, 8.67, 8.51], [-4.76, 14.6, 10.52], [-9.68, 10.08, 10.58], [-7.06, 10.09, 10.53], [-10.98, 12.27, 10.56], [-3.5, 7.82, 10.55], [-8.38, 12.17, 10.46], [-1.05, 7.91, 10.46], [-4.61, 10.18, 10.55], [-2.21, 10.12, 10.58], [-5.87, 12.39, 10.42], [0.31, 10.13, 10.56], [-3.39, 12.41, 10.57], [-5.97, 7.89, 10.59], [-7.52, 5.54, 10.54]], "top_of_the_easiest_route_A": [[-15.15, 4.38, 19.22], [-3.14, 3.22, 19.2], [-2.56, 0.69, 19.21], [-8.22, 4.76, 19.21], [-5.67, 4.04, 19.2], [-5.11, 1.44, 19.2], [-10.78, 5.44, 19.21], [-7.6, 2.21, 19.21], [-6.98, -0.37, 19.22], [-12.61, 3.62, 19.21], [-10.09, 2.89, 19.21], [-9.49, 0.32, 19.22], [-6.3, 6.56, 19.22], [5.71, 5.42, 19.2], [6.29, 2.88, 19.21], [0.62, 6.95, 19.21], [3.18, 6.23, 19.2], [3.74, 3.63, 19.2], [-1.93, 7.63, 19.21], [1.25, 4.4, 19.21], [1.86, 1.82, 19.22], [-3.76, 5.81, 19.21], [-1.25, 5.08, 19.21], [-0.64, 2.51, 19.22], [-12.62, 13.13, 19.22], [-0.62, 11.98, 19.2], [-0.04, 9.44, 19.21], [-5.7, 13.52, 19.21], [-3.14, 12.8, 19.2], [-2.58, 10.2, 19.2], [-8.25, 14.2, 19.21], [-5.07, 10.97, 19.21], [-4.46, 8.39, 19.22], [-10.09, 12.38, 19.21], [-7.57, 11.64, 19.21], [-6.96, 9.08, 19.22], [-2.05, 1.56, 21.5], [-12.31, 1.55, 21.6], [-13.63, 3.63, 21.5], [-8.44, -0.75, 21.44], [-9.72, 1.51, 21.48], [-11.02, 3.68, 21.46], [-5.84, -0.76, 21.48], [-7.1, 1.33, 21.5], [-8.45, 3.56, 21.46], [-3.31, -0.72, 21.46], [-4.51, 1.46, 21.6], [-5.96, 3.51, 21.6], [-7.22, 5.77, 21.48], [6.8, 3.75, 21.5], [-3.46, 3.74, 21.6], [-4.78, 5.82, 21.5], [0.41, 1.44, 21.44], [-0.87, 3.7, 21.48], [-2.17, 5.87, 21.46], [3.01, 1.43, 21.48], [1.75, 3.52, 21.5], [0.4, 5.75, 21.46], [5.54, 1.46, 21.46], [4.34, 3.64, 21.6], [2.89, 5.7, 21.6], [1.63, 7.96, 21.48], [0.48, 10.32, 21.5], [-9.78, 10.31, 21.6], [-11.1, 12.38, 21.5], [-5.91, 8.01, 21.44], [-7.19, 10.26, 21.48], [-8.49, 12.44, 21.46], [-3.31, 8.0, 21.48], [-4.57, 10.09, 21.5], [-5.92, 12.32, 21.46], [-0.78, 8.03, 21.46], [-1.98, 10.21, 21.6], [-3.43, 12.26, 21.6], [-4.69, 14.53, 21.48], [-1.04, 1.06, 12.82], [-4.26, 4.36, 12.82], [-3.57, 1.82, 12.83], [-9.3, 5.76, 12.8], [-6.78, 5.01, 12.85], [-6.13, 2.5, 12.83], [-5.49, 0.01, 12.83], [-8.71, 3.22, 12.83], [-8.04, 0.7, 12.82], [-7.4, -1.83, 12.81], [-11.24, 4.01, 12.84], [-10.58, 1.43, 12.83], [-6.35, 6.55, 14.9], [-3.19, 3.26, 14.96], [-2.55, 0.71, 14.94], [-8.24, 4.71, 14.93], [-5.71, 3.99, 14.97], [-5.08, 1.45, 14.95], [-10.77, 5.45, 14.92], [-7.6, 2.16, 14.94], [-6.97, -0.39, 14.94], [-12.67, 3.62, 14.96], [-10.15, 2.89, 14.93], [-9.51, 0.34, 14.94], [-1.07, 1.07, 17.1], [-4.22, 4.36, 17.12], [-3.6, 1.8, 17.11], [-9.29, 5.81, 17.07], [-6.76, 5.1, 17.1], [-6.13, 2.54, 17.11], [-5.49, -0.02, 17.1], [-8.66, 3.27, 17.08], [-8.02, 0.71, 17.1], [-13.7, 4.73, 17.1], [-11.17, 4.0, 17.08], [-10.54, 1.44, 17.1], [7.75, 3.28, 12.74], [4.6, 6.54, 12.83], [5.27, 3.99, 12.81], [-0.43, 8.0, 12.84], [2.08, 7.23, 12.83], [2.7, 4.71, 12.83], [3.35, 2.2, 12.85], [0.15, 5.41, 12.82], [0.8, 2.88, 12.82], [1.44, 0.36, 12.83], [-2.39, 6.22, 12.82], [-1.73, 3.64, 12.84], [2.51, 8.73, 14.94], [5.66, 5.44, 14.96], [6.3, 2.88, 14.9], [0.61, 6.9, 14.92], [3.14, 6.18, 14.96], [3.78, 3.64, 14.95], [-1.92, 7.65, 14.91], [1.24, 4.36, 14.94], [1.87, 1.81, 14.94], [-3.82, 5.82, 14.95], [-1.3, 5.09, 14.93], [-0.66, 2.53, 14.95], [7.78, 3.26, 17.09], [4.63, 6.55, 17.12], [5.25, 3.98, 17.11], [-0.44, 8.0, 17.08], [2.09, 7.28, 17.1], [2.72, 4.73, 17.11], [3.36, 2.17, 17.1], [0.19, 5.46, 17.07], [0.82, 2.91, 17.1], [-4.86, 6.92, 17.09], [-2.33, 6.19, 17.08], [-1.7, 3.63, 17.1], [1.48, 9.81, 12.82], [-1.73, 13.12, 12.84], [-1.04, 10.57, 12.83], [-6.74, 14.58, 12.84], [-4.24, 13.8, 12.83], [-3.6, 11.27, 12.83], [-2.98, 8.77, 12.82], [-6.17, 11.99, 12.83], [-5.53, 9.46, 12.81], [-4.89, 6.92, 12.8], [-8.7, 12.8, 12.83], [-8.05, 10.22, 12.84], [-3.81, 15.3, 14.95], [-0.66, 12.02, 14.96], [-0.02, 9.46, 14.93], [-5.71, 13.48, 14.92], [-3.18, 12.74, 14.97], [-2.55, 10.2, 14.95], [-8.24, 14.22, 14.92], [-5.08, 10.92, 14.94], [-4.45, 8.37, 14.93], [-10.14, 12.38, 14.94], [-7.62, 11.66, 14.94], [-6.98, 9.09, 14.94], [1.46, 9.82, 17.1], [-1.69, 13.12, 17.12], [-1.07, 10.55, 17.11], [-6.76, 14.57, 17.08], [-4.23, 13.85, 17.1], [-3.6, 11.3, 17.11], [-2.97, 8.74, 17.09], [-6.13, 12.03, 17.08], [-5.5, 9.47, 17.09], [-11.17, 13.48, 17.1], [-8.65, 12.76, 17.08], [-8.02, 10.2, 17.1], [-0.79, 0.7, 0.18], [-10.93, 0.74, 0.22], [-12.21, 2.95, 0.24], [-7.13, -1.46, 0.18], [-8.42, 0.71, 0.18], [-9.69, 2.91, 0.2], [-10.91, 5.11, 0.2], [-5.85, 0.71, 0.22], [-7.17, 2.86, 0.24], [-8.39, 5.07, 0.19], [-3.29, 0.7, 0.23], [-4.61, 2.9, 0.28], [-5.88, 5.08, 0.22], [-14.68, 4.37, 2.27], [-9.63, -0.02, 2.27], [-10.9, 2.18, 2.29], [-12.16, 4.39, 2.28], [-7.11, -0.01, 2.26], [-8.39, 2.16, 2.27], [-9.63, 4.37, 2.27], [-4.56, -0.01, 2.27], [-5.85, 2.17, 2.3], [-7.1, 4.35, 2.27], [-2.03, -0.03, 2.27], [-3.3, 2.17, 2.3], [-4.57, 4.37, 2.29], [-10.86, 3.64, 4.35], [-5.81, -0.73, 4.34], [-7.08, 1.44, 4.34], [-8.34, 3.63, 4.32], [-3.28, -0.74, 4.32], [-4.54, 1.45, 4.35], [-5.81, 3.64, 4.34], [-7.06, 5.83, 4.31], [-2.01, 1.44, 4.34], [-12.13, 1.45, 4.36], [-13.39, 3.65, 4.35], [-8.33, -0.74, 4.34], [-9.6, 1.45, 4.35], [-9.57, 2.92, 6.41], [-10.83, 5.11, 6.42], [-5.79, 0.73, 6.4], [-7.04, 2.91, 6.39], [-8.29, 5.09, 6.35], [-3.26, 0.71, 6.39], [-4.52, 2.91, 6.41], [-5.75, 5.11, 6.38], [-0.71, 0.72, 6.41], [-10.83, 0.72, 6.42], [-12.09, 2.91, 6.41], [-7.03, -1.46, 6.42], [-8.31, 0.73, 6.42], [-8.27, 2.22, 8.48], [-9.5, 4.43, 8.46], [-4.53, -0.02, 8.43], [-5.77, 2.2, 8.49], [-6.97, 4.39, 8.41], [-1.98, -0.01, 8.44], [-3.26, 2.16, 8.48], [-4.47, 4.37, 8.48], [-14.58, 4.38, 8.5], [-9.54, 0.0, 8.51], [-10.79, 2.18, 8.48], [-12.04, 4.37, 8.47], [-7.02, 0.0, 8.5], [-12.02, 1.47, 10.59], [-9.43, 1.5, 10.57], [-13.24, 3.63, 10.57], [-5.77, -0.9, 10.52], [-10.61, 3.64, 10.49], [-3.3, -0.79, 10.4], [-6.98, 1.46, 10.57], [-4.58, 1.36, 10.56], [-8.14, 3.78, 10.48], [-2.07, 1.44, 10.54], [-5.68, 3.68, 10.58], [-8.28, -0.71, 10.59], [8.05, 2.89, 0.18], [-2.08, 2.92, 0.22], [-3.36, 5.14, 0.23], [1.72, 0.74, 0.18], [0.43, 2.9, 0.18], [-0.84, 5.1, 0.2], [-2.05, 7.3, 0.19], [3.0, 2.9, 0.23], [1.68, 5.05, 0.24], [0.46, 7.26, 0.19], [5.56, 2.9, 0.23], [4.24, 5.09, 0.29], [2.97, 7.27, 0.23], [-5.83, 6.56, 2.25], [-0.78, 2.17, 2.27], [-2.05, 4.37, 2.28], [-3.3, 6.58, 2.26], [1.74, 2.18, 2.27], [0.46, 4.36, 2.28], [-0.78, 6.56, 2.26], [4.28, 2.18, 2.28], [3.0, 4.36, 2.31], [1.75, 6.55, 2.28], [6.82, 2.16, 2.27], [5.54, 4.36, 2.3], [4.28, 6.56, 2.31], [-2.01, 5.83, 4.32], [3.04, 1.46, 4.35], [1.76, 3.64, 4.36], [0.51, 5.83, 4.33], [5.57, 1.45, 4.33], [4.29, 3.64, 4.36], [3.04, 5.83, 4.36], [1.8, 8.02, 4.33], [6.83, 3.63, 4.34], [-3.28, 3.63, 4.35], [-4.53, 5.84, 4.32], [0.51, 1.45, 4.35], [-0.76, 3.63, 4.35], [-0.73, 5.1, 6.39], [-1.97, 7.31, 6.36], [3.06, 2.92, 6.44], [1.79, 5.11, 6.41], [0.56, 7.31, 6.37], [5.58, 2.9, 6.4], [4.33, 5.09, 6.44], [3.1, 7.3, 6.42], [8.16, 2.91, 6.38], [-1.99, 2.89, 6.42], [-3.24, 5.1, 6.39], [1.81, 0.73, 6.43], [0.53, 2.91, 6.43], [0.54, 4.39, 8.48], [-0.68, 6.58, 8.39], [4.36, 2.2, 8.52], [3.04, 4.41, 8.48], [1.86, 6.62, 8.44], [6.91, 2.17, 8.35], [5.61, 4.29, 8.56], [4.39, 6.52, 8.51], [-5.65, 6.59, 8.41], [-0.71, 2.15, 8.51], [-1.96, 4.33, 8.46], [-3.17, 6.55, 8.43], [1.83, 2.19, 8.52], [1.81, 8.2, 10.53], [-3.18, 3.58, 10.59], [-0.65, 3.6, 10.56], [-4.31, 5.78, 10.55], [3.17, 1.36, 10.53], [-1.77, 5.75, 10.46], [5.89, 2.47, 10.54], [1.73, 3.7, 10.57], [4.03, 3.78, 10.6], [0.67, 5.99, 10.47], [3.09, 5.98, 10.59], [0.59, 1.45, 10.6], [1.74, 9.46, 0.18], [-8.41, 9.49, 0.23], [-9.68, 11.71, 0.24], [-4.6, 7.3, 0.17], [-5.89, 9.46, 0.18], [-7.16, 11.67, 0.2], [-8.38, 13.87, 0.19], [-3.32, 9.47, 0.22], [-4.64, 11.62, 0.24], [-5.86, 13.82, 0.2], [-0.76, 9.47, 0.23], [-2.08, 11.66, 0.28], [-3.35, 13.83, 0.23], [-12.14, 13.13, 2.26], [-7.11, 8.73, 2.26], [-8.38, 10.93, 2.29], [-9.63, 13.14, 2.27], [-4.58, 8.76, 2.26], [-5.86, 10.92, 2.28], [-7.1, 13.12, 2.26], [-2.03, 8.76, 2.26], [-3.32, 10.93, 2.3], [-4.58, 13.11, 2.28], [0.51, 8.74, 2.27], [-0.77, 10.93, 2.3], [-2.05, 13.13, 2.31], [-8.34, 12.39, 4.34], [-3.27, 8.04, 4.31], [-4.56, 10.21, 4.35], [-5.82, 12.39, 4.34], [-0.74, 8.03, 4.32], [-2.01, 10.22, 4.34], [-3.28, 12.4, 4.36], [-4.53, 14.58, 4.34], [0.53, 10.21, 4.34], [-9.6, 10.2, 4.37], [-10.85, 12.4, 4.35], [-5.8, 8.02, 4.32], [-7.09, 10.19, 4.35], [-7.05, 11.64, 6.4], [-8.31, 13.85, 6.38], [-3.26, 9.51, 6.39], [-4.53, 11.67, 6.42], [-5.78, 13.86, 6.38], [-0.71, 9.49, 6.38], [-1.99, 11.68, 6.42], [-3.24, 13.87, 6.41], [1.84, 9.49, 6.41], [-8.32, 9.43, 6.45], [-9.56, 11.65, 6.42], [-4.48, 7.31, 6.36], [-5.79, 9.47, 6.43], [-5.76, 10.93, 8.49], [-7.01, 13.1, 8.4], [-1.98, 8.78, 8.41], [-3.24, 10.98, 8.48], [-4.46, 13.16, 8.45], [0.58, 8.8, 8.42], [-0.72, 10.96, 8.48], [-1.94, 13.14, 8.49], [-12.02, 13.14, 8.5], [-7.02, 8.68, 8.56], [-8.27, 10.85, 8.48], [-9.52, 13.08, 8.46], [-4.47, 8.78, 8.47], [-4.51, 14.72, 10.52], [-9.45, 10.03, 10.62], [-6.89, 10.16, 10.58], [-10.71, 12.32, 10.57], [-3.14, 7.89, 10.49], [-8.14, 12.24, 10.48], [-0.71, 8.07, 10.39], [-4.43, 10.27, 10.57], [-2.03, 10.19, 10.54], [-5.63, 12.51, 10.48], [0.5, 10.3, 10.54], [-3.17, 12.5, 10.59], [-5.57, 8.1, 10.58], [-6.94, 6.05, 10.51]]}, "run_times": ["search for forms and paths on the learned potential PET-MAD, 8 runs (107 to 417 atoms): 3 to 4,138 s each on 8 vCPUs (AMD EPYC, Intel Xeon).", "search for forms and paths on the learned potential PET-MAD, 2 runs (416 to 418 atoms): 3,584 to 17,290 s each on 60 vCPUs (AMD EPYC, Intel Xeon).", "force constants on the learned potential PET-MAD, from which DFT's optimiser starts, 18 runs (416 to 417 atoms): 75 to 296 s each on 32 vCPUs (AMD EPYC, Intel Xeon).", "r²SCAN relaxations of forms, paths and saddles in the DFT code, 20 runs (416 to 417 atoms): 21 to 224 s each on one H100.", "search for forms and paths on the learned potential PET-MAD, 6 runs (416 to 417 atoms): 2 to 277 s each on 32 vCPUs (AMD EPYC, Intel Xeon).", "r²SCAN single point, with a search for lower electronic states, in the DFT code, 20 runs (107 to 417 atoms): 37 to 313 s each on one H100.", "PBEsol stresses of the perfect crystal, for its lattice, in the DFT code (1 atoms): 4 s on 16 vCPUs (AMD EPYC).", "PBEsol single point, with a search for lower electronic states, in the DFT code, 7 runs (416 to 417 atoms): 65 to 86 s each on one H100.", "RPBE stresses of the perfect crystal, for its lattice, in the DFT code (1 atoms): 5 s on 16 vCPUs (AMD EPYC).", "RPBE single point, with a search for lower electronic states, in the DFT code, 7 runs (416 to 417 atoms): 84 to 99 s each on one H100.", "r²SCAN relaxations of forms, paths and saddles in the DFT code, 5 runs (107 to 108 atoms): 139 to 314 s each on 8 vCPUs (AMD EPYC, AMD EPYC 9755, Intel Xeon).", "PBEsol single point, with a search for lower electronic states, in the DFT code, 4 runs (107 to 108 atoms): 311 to 747 s each on 8 vCPUs (AMD EPYC, AMD EPYC 9755).", "RPBE single point, with a search for lower electronic states, in the DFT code, 4 runs (107 to 108 atoms): 339 to 674 s each on 8 vCPUs (AMD EPYC, AMD EPYC 9755).", "r²SCAN single point, with a search for lower electronic states, in the DFT code (108 atoms): 371 s on 16 vCPUs (AMD EPYC)."]}